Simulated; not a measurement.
{"subject": "Segregation of In to the Σ11 (113)[1-10] symmetric tilt boundary of Mo (bcc)", "series": ["Guests at the Σ11 (113)[1-10] symmetric tilt boundary of Mo (bcc), in which the guest changes", "In at the grain boundaries of Mo (bcc), in which the boundary changes", "In at the Σ11 (113)[1-10] symmetric tilt boundary of bcc metals, in which the host changes"], "method": "Plane-wave PAW r²SCAN, at a cutoff of 450 eV, with no spin–orbit coupling, zero-point energy or entropy. The periodic cell has 168 sites and one guest for every 0.99 nm² of the boundary, 10.0 Å from its images. Its size is fixed, and its second boundary, whose atoms are held, is 13.6 Å away. The learned potential PET-MAD proposed forms at the boundary from 31 starts. r²SCAN relaxed 7 of those forms, mostly the likeliest to be lowest. The perfect crystal, in a cell of 128 sites, was searched likewise. The starts had the guest both on sites and in holes, and an atom that it replaces goes to the perfect crystal. A guest beside a vacancy wasn't tried, and a large one may lie lower there. Relaxations ran to 0.015 eV/Å, looser than the program's default, on 4 k-points with a Gaussian smearing of 0.25 eV. Each energy is a single point on 22 k-points, at a smearing of 0.15 eV, with a search for lower electronic states, extrapolated to no smearing. In those the program solves a few k-points and interpolates to the rest, which isn't its default, and the search's trials take a coarser mesh. The other cells' meshes are about as dense. The other methods are such single points on r²SCAN's lowest structures, scaled to their own volume of Mo: PBEsol (300 eV, lengths × 0.9932) and RPBE (300 eV, lengths × 1.008). Neighbours are an element's atoms up to 1.25 times as far as its nearest. A segregation energy is a form's energy less that of the guest's lowest form in the perfect crystal, so a negative one means that the boundary binds it. Whether the guest would dissolve or precipitate isn't tested.", "known_errors": "In our tests on 14 cases in metals, twice the area moved the lowest segregation energy by 0.04 eV on average (6% of the mean size, and at most 0.20 eV), and the change in the work of separation by 0.05 eV on average (5% of the mean size, and at most 0.39 eV). Harder searches on other potentials found a form over 0.05 eV lower, in the bulk or at the boundary, in none of 40 random cases, and on the faces in 1 of 40.", "lab_check": "This sort missed its lab check, of segregation energies in metals. Differences between guests' enthalpies in one metal were off by 0.43 eV, or 139% of their measured size. The median of three of our higher-energy boundaries stood for a polycrystal. Ours is the lowest site's energy at 0 K, while a measurement is made hot, and averages over many sites.", "clean_boundary": {"method": "r²SCAN", "crystal": "bcc", "sigma": 11, "disorientation_deg": 50.48, "energy_J_m2": 2.032, "excess_volume_A": 0.28, "work_of_separation_J_m2": 4.6, "roomiest_hole_radius_A": 2.22, "roomiest_hole_radius_in_the_bulk_A": 1.76, "repeat_in_coincidence_cells": 1, "found_by": "A search of 5,109 trials on interatomic potentials, ranked by the learned PET-MAD, varied the grains' slide, the boundary's number of atoms and its repeat, at the crystal's composition. r²SCAN relaxed the lowest candidates, and this is the lowest of those that ended soundly, or the simplest that ties with it."}, "in_the_perfect_crystal": [{"form": "in place of Mo", "r²SCAN": {"site_without_the_guest": {"neighbours": "14 Mo at a mean 2.91 Å", "Voronoi_volume_A3": 15.6}, "guest_to_neighbours_A": {"Mo": [2.8, 2.8, 2.81, 2.81, 2.81, 2.81, 2.81, 2.81, 3.13, 3.13, 3.13, 3.13, 3.13, 3.13]}, "guest_Voronoi_volume_A3": 16.5, "largest_move_of_the_host_A": 0.08, "guest_Bader_charge_e": -0.07}}], "at_the_boundary": [{"form": "in place of Mo, 0.4 Å from the plane (the roomiest site)", "such_places_per_nm2": 3.04, "r²SCAN": {"site_without_the_guest": {"neighbours": "10 Mo at a mean 3.01 Å", "Voronoi_volume_A3": 19.8}, "guest_to_neighbours_A": {"Mo": [2.82, 3.04, 3.04, 3.06, 3.1, 3.15, 3.19, 3.19, 3.2, 3.21, 3.21, 3.25, 3.25, 3.29, 3.29]}, "guest_Voronoi_volume_A3": 20.7, "largest_move_of_the_host_A": 0.19, "guest_Bader_charge_e": 0.13, "segregation_energy_eV": -1.53}}, {"form": "in place of Mo, 2.7 Å from the plane", "such_places_per_nm2": 3.04, "r²SCAN": {"site_without_the_guest": {"neighbours": "14 Mo at a mean 2.96 Å", "Voronoi_volume_A3": 16.7}, "guest_to_neighbours_A": {"Mo": [2.8, 2.8, 2.8, 2.8, 2.93, 2.93, 2.93, 2.93, 3.07, 3.1, 3.28, 3.28, 3.29, 3.41]}, "guest_Voronoi_volume_A3": 18.0, "largest_move_of_the_host_A": 0.2, "guest_Bader_charge_e": -0.05, "segregation_energy_eV": -0.55}}, {"form": "in place of Mo, 3.1 Å from the plane", "such_places_per_nm2": 3.04, "r²SCAN": {"site_without_the_guest": {"neighbours": "14 Mo at a mean 2.93 Å", "Voronoi_volume_A3": 16.0}, "guest_to_neighbours_A": {"Mo": [2.79, 2.79, 2.8, 2.8, 2.92, 2.92, 2.94, 2.94, 3.08, 3.08, 3.29, 3.29, 3.3, 3.39]}, "guest_Voronoi_volume_A3": 18.0, "largest_move_of_the_host_A": 0.65, "guest_Bader_charge_e": -0.05, "segregation_energy_eV": -0.5}}, {"form": "in place of Mo, 2.3 Å from the plane", "such_places_per_nm2": 3.04, "r²SCAN": {"site_without_the_guest": {"neighbours": "11 Mo at a mean 2.85 Å", "Voronoi_volume_A3": 16.0}, "guest_to_neighbours_A": {"Mo": [2.62, 2.74, 2.76, 2.87, 2.87, 2.98, 3.02, 3.02, 3.18, 3.18, 3.25, 3.25]}, "guest_Voronoi_volume_A3": 18.3, "largest_move_of_the_host_A": 0.55, "guest_Bader_charge_e": -0.11, "segregation_energy_eV": -0.43}}, {"form": "in place of Mo, 1.3 Å from the plane", "such_places_per_nm2": 3.04, "r²SCAN": {"site_without_the_guest": {"neighbours": "11 Mo at a mean 2.89 Å", "Voronoi_volume_A3": 17.1}, "guest_to_neighbours_A": {"Mo": [2.76, 2.85, 2.85, 2.86, 2.86, 2.88, 2.89, 3.01, 3.25, 3.26, 3.32, 3.32, 3.34]}, "guest_Voronoi_volume_A3": 18.7, "largest_move_of_the_host_A": 0.14, "guest_Bader_charge_e": -0.13, "segregation_energy_eV": -0.4}}, {"form": "in place of Mo, 1.7 Å from the plane", "such_places_per_nm2": 3.04, "r²SCAN": {"site_without_the_guest": {"neighbours": "13 Mo at a mean 2.93 Å", "Voronoi_volume_A3": 16.6}, "guest_to_neighbours_A": {"Mo": [2.76, 2.83, 2.83, 2.83, 2.83, 2.85, 2.87, 2.97, 3.13, 3.13, 3.22, 3.23, 3.27]}, "guest_Voronoi_volume_A3": 17.8, "largest_move_of_the_host_A": 0.14, "guest_Bader_charge_e": -0.1, "segregation_energy_eV": -0.27}}, {"form": "in place of Mo, 0.2 Å from the plane (the tightest site)", "such_places_per_nm2": 3.04, "r²SCAN": {"site_without_the_guest": {"neighbours": "11 Mo at a mean 2.77 Å", "Voronoi_volume_A3": 15.1}, "guest_to_neighbours_A": {"Mo": [2.61, 2.63, 2.74, 2.74, 2.76, 2.76, 2.84, 2.94, 2.94, 3.01, 3.01]}, "guest_Voronoi_volume_A3": 16.2, "largest_move_of_the_host_A": 0.15, "guest_Bader_charge_e": -0.32, "segregation_energy_eV": -0.11}}], "lowest_form": {"segregation_energy_eV": {"r²SCAN": -1.53, "PBEsol": -1.48, "RPBE": -1.5}, "agreement": "The methods agree on the sign. In r²SCAN, PBEsol and RPBE the boundary binds the guest. They span 0.05 eV, or 3% of the largest."}, "cohesion": {"method": "The cell is parted at the weakest cut that was found for the clean boundary (others may be as weak) by 13 Å of vacuum, with a dipole correction, and relaxed. The change in the work of separation is the guest's energy on the faces less that in its lowest form at the boundary (Rice and Wang's measure), so a positive one strengthens it and a negative one embrittles it. This is ideal brittle parting, with no plasticity, and it matters only as far as the guest gathers there. r²SCAN relaxed 3 of the potential's forms on the faces. Some places that would also draw an added Mo atom out of the perfect crystal aren't counted for an added guest.", "lab_check": "This sort passed its lab check, of the sign of a guest's effect on cohesion in metals. Most of those measurements are loose, and the size of the change is unchecked.", "with_the_guest_in_its_lowest_form_on_or_just_under_either_face": {"form": "in place of Mo, 0.4 Å beyond the outermost plane of a face", "r²SCAN": {"site_without_the_guest": {"neighbours": "5 Mo at a mean 2.65 Å"}, "guest_off_that_site_A": 0.39, "guest_to_neighbours_A": {"Mo": [2.85, 2.89, 2.89, 2.93, 3.18, 3.18, 3.28]}, "largest_move_of_the_host_A": 0.13, "guest_Bader_charge_e": -0.16, "change_in_work_function_eV": 0.09, "segregation_energy_eV": -2.63}, "change_in_work_of_separation_eV_per_guest": {"r²SCAN": -1.09, "PBEsol": -1.14, "RPBE": -1.08}, "at_this_coverage": {"r²SCAN": {"J_m2": -0.18, "percent_of_the_clean_work": -3.8}}, "agreement": "The methods agree on the sign. In r²SCAN, PBEsol and RPBE it lowers the work of separation of the boundary. They span 0.06 eV, or 5% of the largest."}, "with_the_guest_left_where_that_cut_finds_it": {"form": "in place of Mo, 0.3 Å beneath the outermost plane of a face", "r²SCAN": {"site_without_the_guest": {"neighbours": "8 Mo at a mean 2.83 Å"}, "guest_off_that_site_A": 0.55, "guest_to_neighbours_A": {"Mo": [2.85, 2.93, 3.0, 3.0, 3.06, 3.08, 3.08, 3.24, 3.24]}, "largest_move_of_the_host_A": 0.14, "guest_Bader_charge_e": -0.11, "change_in_work_function_eV": 0.0, "segregation_energy_eV": -2.41}, "change_in_work_of_separation_eV_per_guest": {"r²SCAN": -0.87, "PBEsol": -0.89, "RPBE": -0.85}, "at_this_coverage": {"r²SCAN": {"J_m2": -0.14, "percent_of_the_clean_work": -3.1}}, "agreement": "The methods agree on the sign. In r²SCAN, PBEsol and RPBE it lowers the work of this parting, which isn't the easiest. They span 0.04 eV, or 4% of the largest."}}, "structure": {"about": "The lowest form at the boundary, relaxed in r²SCAN, in Å, from the guest outwards. The boundary is normal to z.", "cell": [[6.684, 7.389, 0.0], [-6.684, 7.389, 0.0], [0.0, 0.0, 27.151]], "atoms": "In 0.00 0.00 0.00; Mo 0.00 -2.82 0.02; Mo 2.26 2.03 0.00; Mo -2.26 2.03 0.00; Mo 0.00 2.76 1.31; Mo 0.00 2.81 -1.29; Mo 0.00 -1.23 -2.90; Mo 2.24 0.68 2.16; Mo -2.25 0.68 2.16; Mo 0.00 -1.28 2.93; Mo 2.25 0.73 -2.16; Mo -2.26 0.73 -2.16; Mo 2.22 -1.88 -1.44; Mo -2.23 -1.88 -1.44; Mo 2.21 -1.93 1.48; Mo -2.22 -1.93 1.48; Mo 0.00 1.38 3.51; Mo 0.00 1.45 -3.50; Mo 4.43 -0.02 0.17; Mo -4.44 -0.02 0.17; Mo 0.00 -3.88 -2.57; Mo 0.00 -3.95 2.59; Mo 2.23 3.47 2.59; Mo -2.23 3.47 2.59; Mo 2.23 3.54 -2.57; Mo -2.23 3.54 -2.57; Mo 2.23 -0.55 -4.40; Mo -2.23 -0.55 -4.40; Mo 2.23 -0.62 4.42; Mo -2.23 -0.62 4.42; Mo 2.23 4.76 0.02; Mo -2.23 4.76 0.02; Mo 2.22 -4.61 -1.29; Mo -2.23 -4.61 -1.29; Mo -2.23 -4.65 1.30; Mo 2.23 -4.65 1.30; Mo 4.46 -1.21 -2.86; Mo -4.46 -1.22 -2.86; Mo 4.46 -1.29 2.90; Mo -4.46 -1.29 2.91; Mo 0.00 -5.48 -0.01; Mo 2.23 -3.18 -3.95; Mo -2.23 -3.18 -3.95; Mo 2.23 -3.26 3.97; Mo -2.23 -3.26 3.97; Mo 0.00 5.46 1.48; Mo 0.00 5.52 -1.43; Mo 0.00 4.13 3.98; Mo 0.00 4.21 -3.95; Mo 2.23 2.09 4.92; Mo -2.23 2.09 4.92; Mo 2.22 2.17 -4.91; Mo -2.23 2.17 -4.91; Mo 4.44 1.38 3.50; Mo -4.45 1.38 3.50; Mo 0.00 0.12 -5.83; Mo 0.00 0.04 5.84; Mo 4.44 1.46 -3.51; Mo -4.45 1.46 -3.50; Mo 0.00 -2.54 -5.36; Mo 0.00 -2.62 5.38; Mo 0.00 2.74 6.32; Mo 0.00 2.82 -6.30; Mo 0.00 -6.67 -2.17; Mo 0.00 -6.73 2.15; Mo 0.00 -5.22 -4.91; Mo 0.00 -5.30 4.92; Mo 4.45 0.12 -5.82; Mo -4.46 0.12 -5.82; Mo 4.45 0.04 5.83; Mo -4.46 0.04 5.83; Mo 2.23 -1.88 -6.78; Mo -2.23 -1.88 -6.78; Mo 2.23 -1.96 6.80; Mo -2.23 -1.96 6.80; Mo 2.22 4.77 5.39; Mo -2.23 4.77 5.39; Mo 2.22 4.84 -5.36; Mo -2.23 4.84 -5.37; Mo 2.23 0.81 -7.27; Mo -2.23 0.81 -7.27; Mo 2.23 0.72 7.29; Mo -2.23 0.72 7.28; Mo 0.00 6.77 4.41; Mo 2.22 -4.56 -6.31; Mo -2.23 -4.56 -6.31; Mo 0.00 6.84 -4.40; Mo 2.22 -4.65 6.32; Mo -2.23 -4.65 6.32; Mo 0.00 -1.22 -8.20; Mo 0.00 -1.30 8.22; Mo 0.00 -3.88 -7.76; Mo 0.00 5.43 6.81; Mo 0.00 -3.96 7.78; Mo 0.00 5.51 -6.78; Mo 2.23 3.42 7.77; Mo -2.23 3.42 7.77; Mo 0.00 1.37 8.69; Mo 2.22 3.51 -7.75; Mo -2.23 3.51 -7.75; Mo 0.00 1.47 -8.68; Mo 4.45 -1.22 -8.20; Mo -4.46 -1.22 -8.20; Mo 4.45 -1.30 8.23; Mo -4.46 -1.30 8.22; Mo 0.00 -6.58 -7.27; Mo 4.45 1.37 8.68; Mo -4.46 1.37 8.68; Mo 4.45 1.47 -8.68; Mo -4.46 1.47 -8.68; Mo 2.22 -0.57 -9.60; Mo 0.00 -6.67 7.28; Mo -2.23 -0.57 -9.60; Mo 2.22 -0.68 9.64; Mo -2.23 -0.68 9.64; Mo 2.23 -3.21 -9.18; Mo -2.23 -3.21 -9.18; Mo 2.22 -3.30 9.19; Mo -2.23 -3.30 9.19; Mo 0.00 4.09 9.19; Mo 0.00 4.17 -9.18; Mo 2.22 2.08 10.09; Mo -2.23 2.08 10.09; Mo 2.22 2.17 -10.09; Mo -2.23 2.17 -10.09; Mo -0.01 -2.55 -10.66; Mo 0.00 0.10 -11.00; Mo 0.00 0.00 11.02; Mo 0.00 -2.64 10.73; Mo 0.00 -5.22 -10.09; Mo 0.00 -5.31 10.09; Mo 0.00 6.71 9.64; Mo 0.00 2.81 11.43; Mo 0.00 6.82 -9.60; Mo 0.00 2.90 -11.47; Mo 4.45 0.10 -11.00; Mo -4.46 0.10 -11.00; Mo 4.45 0.00 11.02; Mo -4.46 0.00 11.02; Mo 2.22 4.84 -10.66; Mo -2.23 4.84 -10.66; Mo 2.22 4.75 10.73; Mo -2.23 4.75 10.73; Mo 2.22 -1.91 -12.08; Mo -2.23 -1.91 -12.08; Mo 2.22 0.81 -12.28; Mo 2.22 -2.00 12.15; Mo 2.22 0.74 12.29; Mo -2.23 0.81 -12.28; Mo -2.23 -2.00 12.15; Mo -2.23 0.74 12.29; Mo 2.22 -4.49 -11.46; Mo 2.22 -4.58 11.43; Mo -2.23 -4.58 11.43; Mo -2.23 -4.49 -11.46; Mo 0.00 5.48 -12.08; Mo 0.00 5.39 12.15; Mo 0.00 -1.23 -13.54; Mo 0.00 1.55 13.56; Mo 0.00 -3.87 -13.34; Mo 0.00 -6.58 -12.28; Mo 2.22 3.52 -13.34; Mo 0.00 -6.65 12.29; Mo -2.23 3.52 -13.34; Mo 4.45 -1.23 -13.54; Mo -4.46 -1.23 -13.54; Mo 4.45 1.55 13.56; Mo -4.46 1.55 13.56"}, "run_times": ["relaxations with the learned potential PET-MAD, which propose the guest's sites, 3 runs (128 to 168 atoms): 96 to 123 s each on 16 vCPUs (AMD EPYC, Intel Xeon).", "r²SCAN relaxation, 4 runs (128 to 129 atoms): 177 to 391 s each on 8 vCPUs (AMD EPYC).", "r²SCAN single point, with a search for lower electronic states, in the DFT code, 2 runs (128 to 168 atoms): 340 to 1,569 s each on 16 vCPUs (AMD EPYC).", "r²SCAN single point, with a search for lower electronic states, in the DFT code, 2 runs (128 to 168 atoms): 39 to 97 s each on one H200.", "PBEsol stresses of the perfect crystal, for its lattice, in the DFT code (1 atoms): 5 s on 16 vCPUs (AMD EPYC).", "PBEsol single point, with a search for lower electronic states, in the DFT code, 2 runs (128 atoms): 144 to 179 s each on 16 vCPUs (AMD EPYC).", "RPBE stresses of the perfect crystal, for its lattice, in the DFT code (1 atoms): 4 s on 16 vCPUs (AMD EPYC).", "RPBE single point, with a search for lower electronic states, in the DFT code, 2 runs (128 atoms): 100 to 115 s each on 16 vCPUs (AMD EPYC).", "r²SCAN relaxation, 10 runs (168 atoms): 239 to 870 s each on 16 vCPUs (AMD EPYC, AMD EPYC 9755, Intel Xeon, Intel Xeon 6975P-C).", "r²SCAN relaxation, 5 runs (168 atoms): 21 to 27 s each on one H100.", "r²SCAN single point, with a search for lower electronic states, in the DFT code, 9 runs (168 atoms): 46 to 121 s each on one H100.", "PBEsol single point, with a search for lower electronic states, in the DFT code, 3 runs (168 atoms): 24 to 38 s each on one H100.", "PBEsol single point, with a search for lower electronic states, in the DFT code, 2 runs (168 atoms): 22 to 42 s each on one H200.", "RPBE single point, with a search for lower electronic states, in the DFT code, 3 runs (168 atoms): 35 to 38 s each on one H100.", "RPBE single point, with a search for lower electronic states, in the DFT code, 2 runs (168 atoms): 23 to 32 s each on one H200.", "r²SCAN relaxation (168 atoms): 22 s on one H200."]}